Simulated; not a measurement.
{"formula": "YV2Ir2", "space_group": "I4/mmm", "property": "magnetic ordering temperature, exchange couplings and magnons", "method": {"name": "r²SCAN linear response, with a classical Monte Carlo", "program": "The DFT code and UppASD 6.0.2"}, "notes": ["The spins are turned slightly, with all the electrons free to relax, and the energy is mapped on E = −Σ J e·e over pairs of unit vectors, so a positive J favours parallel spins.", "The Curie–Weiss temperature is much rougher than an ordering temperature, and can have the wrong sign where couplings compete.", "A coupling's neighbours are the number of such pairs that an atom of its first site has, on average.", "The values leave out spin–orbit coupling."], "caution": "Some of these results are doubtful; see the notes after them.", "structure": {"cell": {"a": 4.192, "c": 10.237}, "sites": [["Y", "2a", 0, 0, 0], ["V", "4d", 0, 0.5, 0.25], ["Ir", "4e", 0, 0, 0.3729]], "relaxed_in": "r²SCAN", "starting_structure": "a guess, made by putting other elements into a known structure and scaling its cell"}, "values": {"neel_temperature_K": 180, "mean_field_temperature_K": 293, "curie_weiss_temperature_K": -101, "model_keeps_the_order": true, "magnon_bandwidth_meV": 339, "fastest_magnon_speed_km_per_s": 61, "mean_spins_with_what_they_induce_μB": {"V": 0.6}, "chief_couplings": [{"pair": "V–V", "distance_Å": 2.96, "neighbours": 4, "spins": "opposed", "J_meV": -16.4}, {"pair": "V–V", "distance_Å": 4.19, "neighbours": 4, "spins": "parallel", "J_meV": 3.8}, {"pair": "V–V", "distance_Å": 5.12, "neighbours": 2, "spins": "parallel", "J_meV": 3.8}, {"pair": "V–V", "distance_Å": 5.92, "neighbours": 8, "spins": "opposed", "J_meV": 0.9}, {"pair": "V–V", "distance_Å": 5.92, "neighbours": 4, "spins": "parallel", "J_meV": -0.5}, {"pair": "V–V", "distance_Å": 6.62, "neighbours": 4, "spins": "parallel", "J_meV": 1.7}, {"pair": "V–V", "distance_Å": 6.62, "neighbours": 4, "spins": "parallel", "J_meV": -1.3}, {"pair": "V–V", "distance_Å": 6.62, "neighbours": 8, "spins": "opposed", "J_meV": 1.1}, {"pair": "V–V", "distance_Å": 7.83, "neighbours": 8, "spins": "parallel", "J_meV": 0.39}]}, "ground_state": {"method": "r²SCAN", "program": "dft", "energy_above_hull_meV_per_atom": 89, "magnetic_order": "antiferromagnetic"}, "notes_on_the_results": {"notes": ["The state that began with all its spins parallel has lost its moments, and lies 7.7 meV per spin above this order in r²SCAN, which is far less than parallel spins do in the model. So its spins don't follow the model, and none of these values can be relied on.", "In this calculation it is a metal.", "All of one atom's couplings add up to: V +75.8 meV. In such a sum each counts as positive where it favours this order. The model fades them out between 12 and 24 Å, and each sum is of the faded ones, though the chief couplings are given whole. In the model, parallel spins lie 51 meV per spin above this order, with the structure held.", "In the model this order is stable against every small turn, so no spiral, canting or other order lies lower.", "Moments this small change their size as they turn, which the model leaves out, so the temperatures may be wrong by a factor of two or more. Couplings that oppose this order cancel 30% of those that favour it. The Monte Carlo's figure is sensitive to errors in that share.", "The magnons are from linear spin-wave theory without anisotropy. The higher magnons would be broadened by the electrons' spin flips. The model holds these small moments at a fixed size, so its magnons may be far off.", "The response is on a k-mesh of 486 points, with a smearing of 0.1 eV.", "A metal's distant couplings converge slowly. In our test on 142 metals of up to 16 atoms, by the force theorem, a k-mesh 1.5 times as fine, with the couplings faded out by 36 Å, changed the mean-field temperature by a median 1%. It changed those stiffnesses and magnon speeds that we would give as values by a median 3%, and one in ten by over 14%, and it reversed the order's stability against small turns in 9 of the metals.", "The remaining notes are on the crystal's structure and ground state.", "Only some starts reach its moments, and DFT often gives such a metal moments that the real one lacks, so this one's may not be real."]}, "run_times": {"this_property": ["r²SCAN single point (10 atoms, 100 k-points, spin-polarised, light settings): 11 s on 4 vCPUs (AMD EPYC).", "r²SCAN single point with exchange couplings (10 atoms, 486 k-points, spin-polarised): 23 min on 8 vCPUs (Intel Xeon).", "UppASD, classical Heisenberg Monte Carlo temperature scan with the model's ground state and spin waves (4 spins and 2,616 couplings per cell, supercells of some thousands of spins): 9.7 min on 4 vCPUs (AMD EPYC).", "Together these used 3.7 vCPU-hours."]}}